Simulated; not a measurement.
{"series": "XPS lines: the dangling bonds of one stack, in a stack of Al₂O₃ on As-terminated In₀.₅Ga₀.₅As(001)", "what_changes": "its site. The atom with the hole differs too, as each member says", "about": "These values are gathered from the members' own records, and the series may have further members that aren't given here. A pair of members is compared in the methods that have both. The methods disagree on it if two put it in opposite orders, each by more than any stated margin, and it's otherwise too close to tell if one is within that margin. Signs are counted likewise. A percentage is null where the mean size is within the margin. Agreement between methods doesn't show that they're right.", "quantities": [{"quantity": "the change that the defect makes in an atom's As 3d binding energy, in eV, with the defect in charge +1", "methods_and_checks": ["XPS binding energies by ΔSCF in VASP 6.6.1, with plane waves to 420 eV and PAW potentials, in the screened hybrid HSE06, the meta-GGA r²SCAN and the GGA PBEsol, each self-consistent. A binding energy is the total energy with one core electron taken from one atom, less the ground state's, with the atoms held. The valence electrons relax about the hole. The hole is spherical and has no spin, and the other core electrons are frozen, so there are no multiplets, spin–orbit splittings, satellites or widths. The structures were relaxed beforehand in our DFT code's HSE06. The runs have the one k-point (¼, ¼, ¼). The electron leaves the cell, and the hole's periodic images are removed by this study's own solution of Komsa and Pasquarello's model, with the layers' calculated optical permittivities. That leaves a lone hole at its nearest interface, with the thick layer on each side going on for ever, and with any layer of under 8.5 Å between them as it is. No layer has free carriers. The defect has the lowest form that a search found near its site, from starts that were built by rule or proposed by learned potentials. It's named as it was built, and its bonds show what it became. Only a few of the added and near atoms have a hole. Most near ones were picked for a bond to an added atom or for the largest change of their potential in our DFT code, so they aren't typical. Each charge has the spin that a search for lower electronic states found in our DFT code, and keeps it with the hole. Of the charges that stayed at the defect, those given are up to three that HSE06 has lowest as the Fermi level crosses the gap of In₀.₅Ga₀.₅As, with the one at its top, and the neutral one of a bare O vacancy. None under −4 was tried, and those over +4 only for some impurities and added protons. The defect's own images are removed by that model too, with static permittivities, and its cell is lined up with the clean stack at the far atoms. Each binding energy is calculated as a difference from the same line in a gas. A shift uses no measured value. The valence edge of In₀.₅Ga₀.₅As is its bulk's, at the layer's middle in the clean stack, in each functional's own bands, and a crystal's includes spin–orbit coupling. Its distance from this cell's last filled level is our DFT code's, with r²SCAN's for PBEsol. A measurement from the Fermi level is higher by that level's height over the edge. Against measurements, this study's HSE06 values (r²SCAN's at metals) were off on average by 0.32 eV (28.4%) in 55 shifts of atoms at interfaces or defects (with the right sign in 50 of the 51 of 0.3 eV or more), 0.33 eV (12.1%) in 16 shifts between layers (with the right sign in 16 of the 16 of 0.3 eV or more) and 0.42 eV (42% of a typical shift of 1 eV) in 38 lines counted from another element's or from a metal's Fermi level. Our marks are 25% with nine right signs in ten for each of the first two groups, and 0.5 eV for the third. By those, the first misses. Without GeO₂'s values, whose miss led us to change Ge's PAW file, the first group was 0.29 eV (26.6%) off, and the first misses. 49 more measured values have no calculated one. A measured peak's assignment to a bonding is itself often inferred, and some were measured on another shell, as Ga's and Ge's 3d. Of the shifts in the first two groups, As's 2 were 0.53 eV (54%) off. As a test of the frozen core, HSE06's shifts between gas molecules were set against all-electron ΔSCF in PySCF: As 3d was, in one shift, 0.16 eV (4%) too large. Each value is one atom's, in one small model, and atoms of one bonding differ by a few tenths of an eV in a glass. The core is frozen but for the hole."], "members": [{"member": "a dangling bond on As, backed by one Al, one Ga and one In (built at H106), 1.1 Å into the In₀.₅Ga₀.₅As from interface 1: As101, 0.0 Å from the defect's centre, with bonds to one Al, one As, one Ga and one In", "HSE06": 0.42}, {"member": "a dangling bond on As, backed by one Al, one Ga and one In (built at H106), 1.1 Å into the In₀.₅Ga₀.₅As from interface 1: As98, 2.5 Å from the defect's centre, with bonds to one Al, one As, one Ga and one In", "HSE06": 1.16, "r²SCAN": 1.06}, {"member": "a dangling bond on As, backed by one Al, one Ga and one In (built at H107), 0.9 Å into the In₀.₅Ga₀.₅As from interface 2: As1, 2.5 Å from the defect's centre, with bonds to one Al, one As, one Ga and one In", "note": "With the defect in charge +1, the defect has rebonded, and left the site at which it was built; As1 lies 1.5 Å from its own site in the clean stack.", "HSE06": 1.38, "r²SCAN": 1.26, "PBEsol": 1.1}, {"member": "a dangling bond on As, backed by one Al, one Ga and one In (built at H107), 0.9 Å into the In₀.₅Ga₀.₅As from interface 2: As2, 0.0 Å from the defect's centre, with bonds to one As, one Ga and one In", "note": "With the defect in charge +1, the defect has rebonded, and left the site at which it was built; As1 lies 1.5 Å from its own site in the clean stack.", "HSE06": 0.07, "r²SCAN": -0.02, "PBEsol": -0.01}], "agreement": {"margin": 0.1, "all methods": {"on_each_member's_sign": {"agree": 2, "disagree": 0, "too_close_to_tell": 1}, "on_each_pair's_order": {"agree": 3, "disagree": 0}}, "r²SCAN against HSE06": {"on_each_member's_sign": {"agree": 2, "disagree": 0, "too_close_to_tell": 1}, "on_each_pair's_order": {"agree": 3, "disagree": 0}, "mean_difference": -0.103, "mean_absolute_difference_as_percent_of_the_mean_size": 11.9, "mean_absolute_difference_in_changes_between_members_as_percent_of_their_mean_size": 2.3}, "PBEsol against HSE06": {"on_each_member's_sign": {"agree": 1, "disagree": 0, "too_close_to_tell": 1}, "on_each_pair's_order": {"agree": 1, "disagree": 0}, "mean_difference": -0.18, "mean_absolute_difference_as_percent_of_the_mean_size": 24.8, "mean_absolute_difference_in_changes_between_members_as_percent_of_their_mean_size": 15.3}}}, {"quantity": "the change that the defect makes in an atom's As 3d binding energy, in eV, with the defect in charge −1", "methods_and_checks": ["XPS binding energies by ΔSCF in VASP 6.6.1, with plane waves to 420 eV and PAW potentials, in the screened hybrid HSE06, the meta-GGA r²SCAN and the GGA PBEsol, each self-consistent. A binding energy is the total energy with one core electron taken from one atom, less the ground state's, with the atoms held. The valence electrons relax about the hole. The hole is spherical and has no spin, and the other core electrons are frozen, so there are no multiplets, spin–orbit splittings, satellites or widths. The structures were relaxed beforehand in our DFT code's HSE06. The runs have the one k-point (¼, ¼, ¼). The electron leaves the cell, and the hole's periodic images are removed by this study's own solution of Komsa and Pasquarello's model, with the layers' calculated optical permittivities. That leaves a lone hole at its nearest interface, with the thick layer on each side going on for ever, and with any layer of under 8.5 Å between them as it is. No layer has free carriers. The defect has the lowest form that a search found near its site, from starts that were built by rule or proposed by learned potentials. It's named as it was built, and its bonds show what it became. Only a few of the added and near atoms have a hole. Most near ones were picked for a bond to an added atom or for the largest change of their potential in our DFT code, so they aren't typical. Each charge has the spin that a search for lower electronic states found in our DFT code, and keeps it with the hole. Of the charges that stayed at the defect, those given are up to three that HSE06 has lowest as the Fermi level crosses the gap of In₀.₅Ga₀.₅As, with the one at its top, and the neutral one of a bare O vacancy. None under −4 was tried, and those over +4 only for some impurities and added protons. The defect's own images are removed by that model too, with static permittivities, and its cell is lined up with the clean stack at the far atoms. Each binding energy is calculated as a difference from the same line in a gas. A shift uses no measured value. The valence edge of In₀.₅Ga₀.₅As is its bulk's, at the layer's middle in the clean stack, in each functional's own bands, and a crystal's includes spin–orbit coupling. Its distance from this cell's last filled level is our DFT code's, with r²SCAN's for PBEsol. A measurement from the Fermi level is higher by that level's height over the edge. Against measurements, this study's HSE06 values (r²SCAN's at metals) were off on average by 0.32 eV (28.4%) in 55 shifts of atoms at interfaces or defects (with the right sign in 50 of the 51 of 0.3 eV or more), 0.33 eV (12.1%) in 16 shifts between layers (with the right sign in 16 of the 16 of 0.3 eV or more) and 0.42 eV (42% of a typical shift of 1 eV) in 38 lines counted from another element's or from a metal's Fermi level. Our marks are 25% with nine right signs in ten for each of the first two groups, and 0.5 eV for the third. By those, the first misses. Without GeO₂'s values, whose miss led us to change Ge's PAW file, the first group was 0.29 eV (26.6%) off, and the first misses. 49 more measured values have no calculated one. A measured peak's assignment to a bonding is itself often inferred, and some were measured on another shell, as Ga's and Ge's 3d. Of the shifts in the first two groups, As's 2 were 0.53 eV (54%) off. As a test of the frozen core, HSE06's shifts between gas molecules were set against all-electron ΔSCF in PySCF: As 3d was, in one shift, 0.16 eV (4%) too large. Each value is one atom's, in one small model, and atoms of one bonding differ by a few tenths of an eV in a glass. The core is frozen but for the hole."], "members": [{"member": "a dangling bond on As, backed by one Al, one Ga and one In (built at H107), 0.8 Å into the In₀.₅Ga₀.₅As from interface 2: As1, 4.5 Å from the defect's centre, with bonds to one Al, one Ga and one In", "HSE06": -0.22, "r²SCAN": -0.21, "PBEsol": -0.16}, {"member": "a dangling bond on As, backed by one Al, one Ga and one In (built at H107), 0.8 Å into the In₀.₅Ga₀.₅As from interface 2: As2, 0.0 Å from the defect's centre, with bonds to one Al, one Ga and one In", "HSE06": -1.37, "r²SCAN": -1.37, "PBEsol": -1.17}, {"member": "a dangling bond on As, backed by one As, one Ga and one In (built at H108), 1.0 Å into the In₀.₅Ga₀.₅As from interface 2: As8, 0.0 Å from the defect's centre, with bonds to one As, one Ga and one In", "HSE06": -1.24, "r²SCAN": -1.23, "PBEsol": -1.04}], "agreement": {"margin": 0.1, "all methods": {"on_each_member's_sign": {"agree": 3, "disagree": 0}, "on_each_pair's_order": {"agree": 3, "disagree": 0}}, "r²SCAN against HSE06": {"on_each_member's_sign": {"agree": 3, "disagree": 0}, "on_each_pair's_order": {"agree": 3, "disagree": 0}, "mean_difference": 0.00667, "mean_absolute_difference_as_percent_of_the_mean_size": 0.7, "mean_absolute_difference_in_changes_between_members_as_percent_of_their_mean_size": 0.9}, "PBEsol against HSE06": {"on_each_member's_sign": {"agree": 3, "disagree": 0}, "on_each_pair's_order": {"agree": 3, "disagree": 0}, "mean_difference": 0.153, "mean_absolute_difference_as_percent_of_the_mean_size": 16.3, "mean_absolute_difference_in_changes_between_members_as_percent_of_their_mean_size": 12.2}}}]}